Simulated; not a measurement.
{"formula": "Ba3Zn9In2", "space_group": "Immm", "property": "Bader charges", "method": {"name": "r²SCAN, with Bader's analysis of the density", "program": "our DFT code", "known_error": "In our tests on over 100 crystals, our DFT code's and VASP's mean charges of an element differed by 0.01 e in the median, and by about 0.3 e at most, in perchlorates, where our DFT code's match a calculation with all the electrons."}, "notes": ["Sites are numbered by element in the order of the structure's list, and are given only where an element's atoms differ by 0.05 e or more.", "A Bader charge is not an oxidation state: in a salt it's usually smaller, and in an alloy it also counts how the atoms share the space.", "Our own script averages the atoms' charges, and gives any maximum of the density on a bond between two like atoms of a non-metal or metalloid to those atoms.", "Electrons between the atoms, as in an electride, count as an atom's unless the density has a maximum there."], "structure": {"cell": {"a": 4.678, "b": 9.29, "c": 15.031}, "sites": [["Ba", "2a", 0, 0, 0], ["Ba", "4i", 0, 0, 0.289], ["Zn", "2d", 0.5, 0, 0.5], ["Zn", "8l", 0, 0.2804, 0.1343], ["Zn", "8l", 0, 0.3581, 0.3456], ["In", "4h", 0, 0.1791, 0.5]], "relaxed_in": "r²SCAN", "starting_structure": "a guess, made by putting other elements into a known structure and scaling its cell"}, "values": {"mean_charges_e": {"Ba": 1.15, "Zn": -0.35, "In": -0.15}, "charges_of_unlike_sites_e": {"Zn1": -0.3, "Zn2": -0.34, "Zn3": -0.37}, "mean_basin_volumes_Å3": {"Ba": 26.5, "Zn": 21.8, "In": 25.6}}, "ground_state": {"method": "r²SCAN", "program": "our DFT code", "energy_above_hull_meV_per_atom": 145, "magnetic_order": "none"}, "run_times": {"this_property": ["Our DFT code, r²SCAN single point with Bader charges (14 atoms, 288 k-points): 18 s on 16 vCPUs (Intel Xeon)."]}}